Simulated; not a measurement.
{"property": "how strain changes a point defect's energies", "host": "wurtzite BeO", "formula": "BeO", "defect": "F on a site of O paired with Li on a site of Be", "symbol": "F_O–Li_Be", "method": "Plane-wave PAW DFT, in a supercell of 300 sites with one k-point at Γ, Gaussian smearing of 0.01 eV and no symmetry, at 0 K and without vibrations, dispersion or spin–orbit coupling. Each charge starts from its own lowest site, structure and spin, which a search of many sites, rebonded shapes and random moves had found in r²SCAN and HSE06, without strain and with an older build. HSE06 relaxed the atoms to 0.005 eV/Å without strain, and to 0.01 at each strain of the series. DD-r²SCAN, r²SCAN and HSEsol each moved the atoms again, without strain. Each method has its own lattice and elastic constants, and its cutoff's middle is 510 eV in HSE06, 570 eV in DD-r²SCAN, 570 eV in r²SCAN and 570 eV in HSEsol. DD-r²SCAN is a dielectric-dependent global hybrid on r²SCAN, whose 33.8% of exact exchange is the inverse of r²SCAN's optical permittivity. G₀W₀ gives only the slope of the host's gap, on r²SCAN's orbitals and lattice and among 6×6×4 k-points. Each relaxed cell was searched for lower electronic states, with an open shell's net spin held. A strained one starts from the unstrained structure and magnetic order, so another form may come lower under strain. Dipoles come from the stress less the perfect supercell's, averaged over the defect's own symmetry. Charged formation energies have Kumagai and Oba's correction, with r²SCAN's static permittivity and its slope in the strain. Their dipoles take the band edge's own slope, in place of the program's estimated offset.", "known_error": "Against measurements, and as a share of their mean size, HSE06 missed the volumes of 12 dopants in Si, Ge, GaAs and diamond by 20% on average, the pressure shifts of 16 levels in Si, Ge, GaAs and InP by 19%, and the traceless dipoles of 6 defects in Si and diamond by 26%, with every clear sign right. Most of those levels' shifts are largely the band's own. No other host was checked, and so no oxide or nitride.", "definitions": "Strain and stress are positive in tension. The conventional cell's a lies along x and its b in the plane of x and y, and tensors are listed as xx, yy, zz, yz, xz and xy. The elastic dipole is minus the formation energy's slope in the strain, with the atoms' chemical potentials fixed. The relaxation volume is that energy's slope in the pressure, where 1 Å³ is 6.24 meV/GPa. It's the crystal's change of volume at a fixed number of sites. An atom's listed neighbours are only its nearest, and may leave out bonds that are over about a tenth longer. A charged defect's values depend on where its electrons go, and have the Fermi level tied to the valence band's top unless they name the conduction band. Where a strain splits either edge, dipoles and slopes take its mean, while the series takes the highest valence state and the lowest conduction one. Under biaxial strain the crystal is a film on the named plane with a free face, and under uniaxial stress a bar along the named direction with free sides, both by linear elasticity. Slopes are for the printed orientation under each equivalent plane or direction. The series takes at each sign the one that lowers the energy most, as if the defect could turn. Each charge is oriented and turned by itself, so the difference of two charges' printed slopes needn't be a level's. The values hold only for the printed form and its copies under the host's symmetry. Any form on an unlike site or along an unlike bond (basal instead of along c, or the reverse) wasn't strained, though it can lie close in energy and have slopes of the other sign.", "notes": ["At the charge -2: In the search this pair lay above its separated parts at every Fermi level, so it isn't bound, and would last only while they can't move.", "r²SCAN has no value for the charge +1, since its spin was shared out differently."], "host_crystal": {"space_group": "P6_3mc", "a_b_c_Å": {"HSE06": [2.684, 2.684, 4.357], "DD-r²SCAN": [2.669, 2.669, 4.333], "r²SCAN": [2.691, 2.691, 4.371], "HSEsol": [2.672, 2.672, 4.336]}, "volume_per_atom_Å3": {"HSE06": 6.8, "DD-r²SCAN": 6.68, "r²SCAN": 6.85, "HSEsol": 6.7}, "bulk_modulus_GPa": {"HSE06": 228, "DD-r²SCAN": 240, "r²SCAN": 225, "HSEsol": 234}, "elastic_constants_in_HSE06_GPa": {"C11": 464, "C12": 128, "C13": 91, "C33": 503, "C44": 150, "C66": 168}, "band_gap_eV": {"HSE06": 9.65, "DD-r²SCAN": 12.01, "r²SCAN": 8.56, "HSEsol": 9.7}, "gap_under_pressure_meV_per_GPa": {"HSE06": 50.0, "DD-r²SCAN": 50.8, "r²SCAN": 49.3, "HSEsol": 49.5, "G₀W₀": 54.0}, "dipole_to_add_per_unit_charge_for_the_conduction_band_in_HSE06_eV": [12.8, 12.8, 8.6, 0.0, 0.0, 0.0]}, "states": [{"charge": 1, "net_spin_μB": 1, "structure_in_HSE06": {"point_group_within_0.04_Å": "m", "in_words": "One F has 3 Be at 1.73 to 1.85 Å and 1 Li at 1.77 Å, and lies 0.18 Å from a site of O, which in the perfect crystal has 4 neighbours at a mean 1.64 Å. One Li has 2 O at 1.74 Å, 1 F at 1.77 Å and 1 O at 2.08 Å, and lies 0.19 Å from a site of Be, which in the perfect crystal has 4 neighbours at a mean 1.64 Å. The largest moments, in μB, are 0.68 on O.", "nearest_atoms_Å": ["Li 0.75 0.43 0.18", "F -0.75 -0.43 -0.18", "Be -0.62 -2.05 0.41", "Be -2.08 0.49 0.41", "O 0.73 2.13 -0.19", "O 2.21 -0.43 -0.19", "Be -0.62 -0.36 -2.02", "O 0.74 0.43 2.27"]}, "Bader_charges_and_volumes_in_HSE06": "F -0.93 e and 11.0 Å³; Li +0.88 e and 2.5 Å³; the perfect host's Be +1.75 e and 1.4 Å³; the perfect host's O -1.75 e and 12.2 Å³", "elastic_dipole_eV": {"HSE06": [8.8, 9.3, 10.0, 0.1, 0.2, -0.4], "DD-r²SCAN": [9.4, 9.8, 10.3, 0.1, 0.2, -0.4], "HSEsol": [8.4, 8.9, 9.8, 0.2, 0.4, -0.4]}, "relaxation_volume_Å3": {"HSE06": 6.6, "DD-r²SCAN": 6.5, "HSEsol": 6.2}, "relaxation_volume_with_the_Fermi_level_at_the_conduction_band_Å3": {"HSE06": 14.6, "DD-r²SCAN": 14.7, "HSEsol": 14.1}, "slopes_of_the_formation_energy": {"meV_per_%_of_biaxial_strain": {"(0 0 1)": {"HSE06": -146, "DD-r²SCAN": -155, "HSEsol": -137}}, "meV_per_%_of_strain_under_uniaxial_stress": {"[1 0 0], [1 1 0]": {"HSE06": -52, "DD-r²SCAN": -56, "HSEsol": -48}, "[0 1 0]": {"HSE06": -61, "DD-r²SCAN": -64, "HSEsol": -56}}}}, {"charge": 0, "net_spin_μB": 0, "structure_in_HSE06": {"point_group_within_0.1_Å": "m", "in_words": "One F has 3 Be at 1.73 to 1.78 Å and 1 Li at 1.85 Å, and lies 0.16 Å from a site of O, which in the perfect crystal has 4 neighbours at a mean 1.64 Å. One Li has 3 O at 1.77 to 1.79 Å and 1 F at 1.85 Å, and lies on a site of Be, which in the perfect crystal has 4 neighbours at a mean 1.64 Å.", "nearest_atoms_Å": ["Li 0.76 0.44 0.29", "F -0.76 -0.44 -0.29", "Be -0.64 -2.05 0.33", "Be -2.09 0.47 0.33", "O 0.70 2.12 -0.29", "O 2.18 -0.45 -0.29", "Be -0.63 -0.36 -2.06", "O 0.70 0.41 2.08"]}, "Bader_charges_and_volumes_in_HSE06": "F -0.93 e and 11.0 Å³; Li +0.87 e and 2.4 Å³", "elastic_dipole_eV": {"HSE06": [7.4, 7.9, 6.9, -0.2, -0.4, -0.4], "DD-r²SCAN": [7.3, 7.8, 6.8, -0.2, -0.4, -0.4], "r²SCAN": [7.1, 7.5, 6.6, -0.2, -0.4, -0.4], "HSEsol": [7.3, 7.7, 6.6, -0.2, -0.3, -0.4]}, "relaxation_volume_Å3": {"HSE06": 5.2, "DD-r²SCAN": 4.9, "r²SCAN": 5.0, "HSEsol": 4.9}, "slopes_of_the_formation_energy": {"meV_per_%_of_biaxial_strain": {"(0 0 1)": {"HSE06": -128, "DD-r²SCAN": -127, "r²SCAN": -123, "HSEsol": -125}}, "meV_per_%_of_strain_under_uniaxial_stress": {"[1 0 0], [1 1 0]": {"HSE06": -45, "DD-r²SCAN": -45, "r²SCAN": -43, "HSEsol": -44}, "[0 1 0]": {"HSE06": -54, "DD-r²SCAN": -54, "r²SCAN": -52, "HSEsol": -52}}}}, {"charge": -2, "net_spin_μB": 0, "structure_in_HSE06": {"point_group_within_0.1_Å": "1", "in_words": "One F lies between the sites, with 2 Be at 1.50 to 1.61 Å and 1 Li at 1.76 Å. One Li has 1 F at 1.76 Å, 3 O at 1.80 to 1.85 Å and 1 Be at 2.34 Å, and lies on a site of Be, which in the perfect crystal has 4 neighbours at a mean 1.64 Å. A site of O, which in the perfect crystal has 4 neighbours at a mean 1.64 Å, is empty, with 1 Be at 1.38 Å, 1 Li at 1.62 Å, 1 Be at 1.74 Å and 1 Be at 1.94 Å from its middle. The host's other largest moves are Be by 0.52 Å, Be by 0.45 Å and Be by 0.31 Å.", "nearest_atoms_Å": ["Li 0.92 0.30 0.52", "F -0.50 0.16 -0.53", "Be -1.60 -0.11 0.62", "Be -0.43 -0.36 -1.93", "Be -0.51 -2.04 0.74", "O 2.39 -0.54 -0.06", "O 0.92 0.29 2.33", "O 0.95 2.06 -0.06", "Be -0.43 -0.59 2.22"]}, "elastic_dipole_eV": {"HSE06": [18.8, 25.9, 18.8, -6.5, -0.2, 0.1], "DD-r²SCAN": [19.2, 26.4, 19.5, -6.7, -0.2, 0.1], "r²SCAN": [18.5, 25.4, 18.0, -6.4, -0.2, 0.2], "HSEsol": [19.0, 25.0, 17.7, -5.9, -0.4, 0.1]}, "relaxation_volume_Å3": {"HSE06": 14.9, "DD-r²SCAN": 14.5, "r²SCAN": 14.7, "HSEsol": 14.1}, "relaxation_volume_with_the_Fermi_level_at_the_conduction_band_Å3": {"HSE06": -1.1, "DD-r²SCAN": -1.8, "r²SCAN": -1.1, "HSEsol": -1.8}, "slopes_of_the_formation_energy": {"meV_per_%_of_biaxial_strain": {"(0 0 1)": {"HSE06": -380, "DD-r²SCAN": -387, "r²SCAN": -377, "HSEsol": -375}}, "meV_per_%_of_strain_under_uniaxial_stress": {"[1 0 0]": {"HSE06": -98, "DD-r²SCAN": -101, "r²SCAN": -99, "HSEsol": -102}, "[1 1 0]": {"HSE06": -166, "DD-r²SCAN": -169, "r²SCAN": -165, "HSEsol": -160}, "[0 1 0]": {"HSE06": -163, "DD-r²SCAN": -167, "r²SCAN": -161, "HSEsol": -157}}}}], "levels": [{"transition": "(+1/0)", "above_the_valence_band_eV": {"HSE06": 0.21, "DD-r²SCAN": 1.32, "HSEsol": 0.15}, "growth_of_its_distance_from_the_valence_band_meV_per_GPa": {"HSE06": -9, "DD-r²SCAN": -10, "HSEsol": -8}, "growth_of_its_distance_from_the_conduction_band_meV_per_GPa": {"HSE06": 59, "DD-r²SCAN": 61, "HSEsol": 57}}, {"transition": "(0/-2)", "above_the_valence_band_eV": {"HSE06": 8.57, "DD-r²SCAN": 10.0, "r²SCAN": 7.79, "HSEsol": 8.63}, "growth_of_its_distance_from_the_valence_band_meV_per_GPa": {"HSE06": 30, "DD-r²SCAN": 30, "r²SCAN": 30, "HSEsol": 29}, "growth_of_its_distance_from_the_conduction_band_meV_per_GPa": {"HSE06": 20, "DD-r²SCAN": 21, "r²SCAN": 19, "HSEsol": 21}}], "agreement_of_the_methods": "Each of the defect's volumes and slopes has 3 to 4 methods. Of the 19 that aren't close to zero, they agree on every sign, and their range is a median 6% of the largest size. They agree on the order of the charges' volumes.", "series_in_HSE06": {"hydrostatic_pressure": {"volume_change_%": [-1.5, 0.0, 1.5], "pressure_GPa": [3.52, 0.0, -3.31], "band_gap_eV": [9.822, 9.65, 9.482], "charge_+1": {"change_in_formation_energy_meV": [138, 0, -142], "the_same_at_the_conduction_band_meV": [310, 0, -310], "mean_distance_from_F_to_its_3_nearest_Be_Å": [1.753, 1.767, 1.781], "mean_distance_from_Li_to_its_2_nearest_O_Å": [1.727, 1.735, 1.744]}, "charge_0": {"change_in_formation_energy_meV": [110, 0, -112], "mean_distance_from_F_to_its_3_nearest_Be_Å": [1.735, 1.747, 1.759], "mean_distance_from_Li_to_its_3_nearest_O_Å": [1.768, 1.781, 1.793]}, "charge_-2": {"change_in_formation_energy_meV": [315, 0, -316], "mean_distance_from_F_to_its_2_nearest_Be_Å": [1.551, 1.556, 1.561], "mean_distance_from_Li_to_its_1_nearest_F_Å": [1.75, 1.763, 1.775]}, "(+1/0)_above_the_valence_band_eV": [0.186, 0.214, 0.245], "(0/-2)_above_the_valence_band_eV": [8.673, 8.571, 8.469]}, "biaxial_strain_on_(0 0 1)": {"strain_%": [-2.0, -1.0, 0.0, 1.0, 2.0], "stress_GPa": [-12.24, -5.85, 0.0, 5.35, 10.21], "volume_change_per_unit_strain": 1.64, "band_gap_eV": [9.956, 9.838, 9.65, 9.426, 9.205], "rise_of_the_valence_top_beyond_its_mean_slope_meV": [127, 33, 0, -5, -15], "charge_+1": {"change_in_formation_energy_meV": [392, 172, 0, -154, -322], "the_same_at_the_conduction_band_meV": [698, 360, 0, -378, -767], "mean_distance_from_F_to_its_3_nearest_Be_Å": [1.744, 1.755, 1.767, 1.778, 1.788], "mean_distance_from_Li_to_its_2_nearest_O_Å": [1.717, 1.726, 1.735, 1.748, 1.762]}, "charge_0": {"change_in_formation_energy_meV": [239, 124, 0, -131, -270], "mean_distance_from_F_to_its_3_nearest_Be_Å": [1.727, 1.737, 1.747, 1.757, 1.768], "mean_distance_from_Li_to_its_3_nearest_O_Å": [1.754, 1.767, 1.781, 1.794, 1.808]}, "charge_-2": {"change_in_formation_energy_meV": [384, 280, 0, -388, -795], "mean_distance_from_F_to_its_2_nearest_Be_Å": [1.571, 1.564, 1.556, 1.559, 1.564], "mean_distance_from_Li_to_its_1_nearest_F_Å": [1.759, 1.759, 1.763, 1.77, 1.779]}, "(+1/0)_above_the_valence_band_eV": [0.061, 0.166, 0.214, 0.237, 0.266], "(0/-2)_above_the_valence_band_eV": [8.643, 8.649, 8.571, 8.442, 8.308]}, "uniaxial_stress_along_[1 0 0]_unless_another_is_named": {"strain_%": [-1.0, 0.0, 1.0], "stress_GPa": [-4.33, 0.0, 4.08], "volume_change_per_unit_strain": 0.62, "band_gap_eV": [9.714, 9.65, 9.565], "rise_of_the_valence_top_beyond_its_mean_slope_meV": [18, 0, -1], "charge_+1": {"direction": ["[1 0 0]", null, "[0 1 0]"], "change_in_formation_energy_meV": [66, 0, -65], "the_same_at_the_conduction_band_meV": [130, 0, -150], "mean_distance_from_F_to_its_3_nearest_Be_Å": [1.764, 1.767, 1.774], "mean_distance_from_Li_to_its_2_nearest_O_Å": [1.732, 1.735, 1.74]}, "charge_0": {"direction": ["[1 0 0]", null, "[0 1 0]"], "change_in_formation_energy_meV": [43, 0, -57], "mean_distance_from_F_to_its_3_nearest_Be_Å": [1.745, 1.747, 1.755], "mean_distance_from_Li_to_its_3_nearest_O_Å": [1.776, 1.781, 1.787]}, "charge_-2": {"direction": ["[1 0 0]", null, "[1 1 0]"], "change_in_formation_energy_meV": [59, 0, -169], "mean_distance_from_F_to_its_2_nearest_Be_Å": [1.55, 1.556, 1.556], "mean_distance_from_Li_to_its_1_nearest_F_Å": [1.756, 1.763, 1.76]}, "(+1/0)_above_the_valence_band_eV": [0.191, 0.214, 0.223], "(0/-2)_above_the_valence_band_eV": [8.579, 8.571, 8.514]}}, "run_times": ["HSE06 relaxation and search for lower states of the perfect supercell, in the DFT code (300 atoms): 28 s on one H200.", "HSE06 relaxation and search for lower states, in the DFT code, 3 runs (300 atoms): 27 to 28 s each on one H100.", "HSE06 relaxations and searches for lower states under strain of the perfect supercell, in the DFT code, 5 runs (300 atoms): 34 to 61 s each on one H200.", "HSE06 relaxations and searches for lower states under strain, in the DFT code, 3 runs (300 atoms): 151 to 219 s each on one H100.", "DD-r²SCAN relaxation and search for lower states of the perfect supercell, in the DFT code (300 atoms): 45 s on one H200.", "DD-r²SCAN relaxation and search for lower states, in the DFT code, 3 runs (300 atoms): 36 to 40 s each on one H100.", "r²SCAN relaxation and search for lower states of the perfect supercell, in the DFT code (300 atoms): 181 s on 8 vCPUs (AMD EPYC).", "r²SCAN relaxation and search for lower states, in the DFT code, 3 runs (300 atoms): 119 to 433 s each on 8 vCPUs (AMD EPYC 9755).", "HSEsol relaxation and search for lower states of the perfect supercell, in the DFT code (300 atoms): 61 s on one H200.", "HSEsol relaxation and search for lower states, in the DFT code, 3 runs (300 atoms): 41 to 56 s each on one H100."]}